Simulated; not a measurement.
{"series": "Ordered monolayers: R = biphenyl-4-yl; bare Mo(110); 3.58 molecules per nm²", "what_changes": "the head", "about": "These values are gathered from the members' own records, and the series may have further members that aren't given here. A pair of members is compared in the methods that have both. The methods disagree on it if two put it in opposite orders, each by more than any stated margin, and it's otherwise too close to tell if one is within that margin. Signs are counted likewise. A percentage is null where the mean size is within the margin. Agreement between methods doesn't show that they're right.", "quantities": [{"quantity": "the energy of the equation, per molecule, in eV", "methods_and_checks": ["Plane-wave PAW DFT in VASP 6.6.1, at 0 K with no vibrations. rev-vdW-DF2 relaxed the structures, and r²SCAN+rVV10, optB88-vdW and BEEF-vdW are single points on those. These calculations missed our marks against measured monolayers, as their changes of work function are off by 69 to 87%, mostly too negative, and their energies are unchecked. A second, harder search of 55 random layers found a packing over 0.1 eV lower for 3 of them, by up to 0.3 eV (16%). It moved their changes of work function, which depend strongly on the packing, by about 0.14 eV (12%) on average, and by up to 1.6 eV."], "members": [{"member": "R–COOH → RCOO* + ½ H₂", "note": "A carboxylate has bent over, and binds through its carbon too, with two single C–O bonds. Its dipole is unlike the upright form's.", "rev-vdW-DF2": -2.98, "r²SCAN+rVV10": -3.22, "optB88-vdW": -3.25, "BEEF-vdW": -2.22}, {"member": "R–PO(OH)₂ → RPO₃H* + ½ H₂", "rev-vdW-DF2": -3.34, "r²SCAN+rVV10": -3.55, "optB88-vdW": -3.71, "BEEF-vdW": -2.72}, {"member": "R–SH → RS* + ½ H₂", "rev-vdW-DF2": -3.22, "r²SCAN+rVV10": -3.42, "optB88-vdW": -3.41, "BEEF-vdW": -2.62}], "agreement": {"margin": 0.1, "all methods": {"on_each_member's_sign": {"agree": 3, "disagree": 0}, "on_each_pair's_order": {"agree": 2, "disagree": 0, "too_close_to_tell": 1}}, "r²SCAN+rVV10 against rev-vdW-DF2": {"on_each_member's_sign": {"agree": 3, "disagree": 0}, "on_each_pair's_order": {"agree": 3, "disagree": 0}, "mean_difference": -0.217, "mean_absolute_difference_as_percent_of_the_mean_size": 6.8, "mean_absolute_difference_in_changes_between_members_as_percent_of_their_mean_size": 11.1}, "optB88-vdW against rev-vdW-DF2": {"on_each_member's_sign": {"agree": 3, "disagree": 0}, "on_each_pair's_order": {"agree": 3, "disagree": 0}, "mean_difference": -0.277, "mean_absolute_difference_as_percent_of_the_mean_size": 8.7, "mean_absolute_difference_in_changes_between_members_as_percent_of_their_mean_size": 50.0}, "BEEF-vdW against rev-vdW-DF2": {"on_each_member's_sign": {"agree": 3, "disagree": 0}, "on_each_pair's_order": {"agree": 2, "disagree": 0, "too_close_to_tell": 1}, "mean_difference": 0.66, "mean_absolute_difference_as_percent_of_the_mean_size": 20.8, "mean_absolute_difference_in_changes_between_members_as_percent_of_their_mean_size": 44.4}}}, {"quantity": "the change of work function, in eV", "methods_and_checks": ["Plane-wave PAW DFT in VASP 6.6.1, at 0 K with no vibrations. rev-vdW-DF2 relaxed the structures, and r²SCAN+rVV10, optB88-vdW and BEEF-vdW are single points on those. These calculations missed our marks against measured monolayers, as their changes of work function are off by 69 to 87%, mostly too negative, and their energies are unchecked. A second, harder search of 55 random layers found a packing over 0.1 eV lower for 3 of them, by up to 0.3 eV (16%). It moved their changes of work function, which depend strongly on the packing, by about 0.14 eV (12%) on average, and by up to 1.6 eV."], "members": [{"member": "R–COOH → RCOO* + ½ H₂", "note": "A carboxylate has bent over, and binds through its carbon too, with two single C–O bonds. Its dipole is unlike the upright form's.", "rev-vdW-DF2": -0.79, "r²SCAN+rVV10": -0.85, "optB88-vdW": -0.73, "BEEF-vdW": -0.62}, {"member": "R–PO(OH)₂ → RPO₃H* + ½ H₂", "rev-vdW-DF2": -1.86, "r²SCAN+rVV10": -1.96, "optB88-vdW": -1.84, "BEEF-vdW": -1.74}, {"member": "R–SH → RS* + ½ H₂", "rev-vdW-DF2": -1.21, "r²SCAN+rVV10": -1.28, "optB88-vdW": -1.18, "BEEF-vdW": -1.06}], "agreement": {"margin": 0.3, "all methods": {"on_each_member's_sign": {"agree": 3, "disagree": 0}, "on_each_pair's_order": {"agree": 3, "disagree": 0}}, "r²SCAN+rVV10 against rev-vdW-DF2": {"on_each_member's_sign": {"agree": 3, "disagree": 0}, "on_each_pair's_order": {"agree": 3, "disagree": 0}, "mean_difference": -0.0767, "mean_absolute_difference_as_percent_of_the_mean_size": 6.0, "mean_absolute_difference_in_changes_between_members_as_percent_of_their_mean_size": 3.7}, "optB88-vdW against rev-vdW-DF2": {"on_each_member's_sign": {"agree": 3, "disagree": 0}, "on_each_pair's_order": {"agree": 3, "disagree": 0}, "mean_difference": 0.0367, "mean_absolute_difference_as_percent_of_the_mean_size": 2.8, "mean_absolute_difference_in_changes_between_members_as_percent_of_their_mean_size": 3.7}, "BEEF-vdW against rev-vdW-DF2": {"on_each_member's_sign": {"agree": 3, "disagree": 0}, "on_each_pair's_order": {"agree": 3, "disagree": 0}, "mean_difference": 0.147, "mean_absolute_difference_as_percent_of_the_mean_size": 11.4, "mean_absolute_difference_in_changes_between_members_as_percent_of_their_mean_size": 4.7}}}]}